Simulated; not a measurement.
{"material": "I4/mmm VNi₃(112) on I4/mcm KN₃(101)", "family": "metals on semiconductors and insulators", "design": {"substrate": "KN3", "film": "VNi3", "fit": 1}, "method": "One abrupt interface between two stoichiometric slabs in vacuum, at 0 K, with the film strained to the substrate. Indices are on the axes of each space group's standard setting. Each crystal was relaxed beforehand in r²SCAN+rVV10 in VASP. The learned potential PET-MAD ranked its faces and endings, and with D3 chose the arrangement, and but for magnetic metals and some other magnets set the film's thinning and inner displacements and each slab's far face, which DFT holds as they are. r²SCAN+rVV10 in our DFT code (PAW, 480 eV, dipole correction) relaxed up to 6 Å on each side of the interface, and the same atoms of each slab alone, for up to three pairs of endings. The values are those of the pair with the highest work of separation less the cost of its two cuts, which is the potential's less what the bare slabs gain in DFT. Band edges are those of the unstrained bulk crystals in HSE06, plus any spin–orbit shift from r²SCAN in VASP, lined up by the atoms' potentials in each slab's middle, and followed to the interface along any field there.", "check_against_measurements": {"summary": "The barriers were compared with published measurements on 249 pairs, whatever face was measured and with a pair's two barriers related by its measured gap, and were 0.45 eV off for electrons and 0.53 for holes (root mean square), with the largest misses on wide gaps. Their differences between two substrates under one metal beat predicting none, though for electrons only narrowly without the gaps of over 5 eV, but those between two metals on one substrate didn't: they were 0.44 eV off against 0.38, though 70% of those measured at 0.2 eV or more had the right sign. The works were compared with those of 62 pairs, mostly from liquid drops on ceramics or glass and then raised by 28% (the median by which the solid metals' calculated surface energies exceed their liquids' measured surface tensions), and were 0.76 J/m² too high on average, most of all on nitrides, SiC and diamond, and their differences were worse than predicting none (1.04 against 0.54 J/m²). The dipole is unchecked. Where two metals' barriers were calculated to differ by 0.65 eV or more, the measured difference was typically a third of that, so a ranking of metals is the calculation's, and may not hold in real contacts. The 25 electron barriers that were calculated at 0.6 eV or less, with 1.5 eV or more for holes, were 0.5 eV too low on average. About a fifth of the library was added after this comparison: most of its magnets, ordered alloys and semimetals, every crystal of over 24 atoms, and those with Pr, Nd or a noble gas. Eleven electron barriers with those metals, seven of them Cr's, were then 0.77 eV off, or 0.43 without Cr on BN, which was 2.2 eV too low. Three more were stopped unfinished.", "properties": {"electron barrier": {"bar": "missed, with an error in a change of substrate of 0.63 eV, against a bar of 0.40 and 1.31 for predicting no change", "least_change_taken_as_resolved": "0.65 eV"}, "hole barrier": {"bar": "missed, with an error in a change of substrate of 0.80 eV, against a bar of 0.40 and 1.71 for predicting no change", "least_change_taken_as_resolved": "0.8 eV"}}, "failed": {"a barrier's change between two metals on one substrate": "an error of 0.44 eV, against a bar of 0.40 and 0.38 for predicting no change", "work of separation": "an error in a change of 1.04 J/m², against a bar of 0.45 and 0.54 for predicting no change"}}, "known_limit": "Against measurements of liquid metals on crystals with a gap, this method's works of separation did worse than predicting no change. They are those of ideal, clean faces, and can be many times the measured ones, above all on diamond, SiC and nitrides.", "warnings": ["Nothing tests how far the two crystals would react in time, or whether this interface could be grown. Other faces, endings or oxygen contents can give very different values."], "caution": "Some of these results are doubtful; see the notes after them.", "substrate": {"formula": "KN3", "space_group": "I4/mcm", "lattice_lengths_A": [6.058, 6.058, 6.907], "face": "(101)", "cells_in_the_ending": 2, "outer_planes_before_relaxing": "N, N at 0.6 Å, N at 1.3 Å, K₂ at 1.8 Å", "on_the_relaxed_bare_face": "each element's outermost atom lies at a depth of 0.0 Å for N and 1.4 Å for K", "hse06_gap_eV": 5.52, "r2scan_rvv10_gap_without_spin_orbit_coupling_eV": 4.62, "spin_orbit_coupling_included": false, "bare_ionisation_energy_eV": 6.33, "bare_electron_affinity_eV": 0.81}, "film": {"formula": "VNi3", "space_group": "I4/mmm", "lattice_lengths_A": [3.484, 3.484, 7.109], "face": "(112)", "cells_in_the_ending": 1, "outer_planes_before_relaxing": "VNi₃, VNi₃ at 2.0 Å", "on_the_relaxed_bare_face": "each element's outermost atom lies at a depth of 0.0 Å for Ni and 0.1 Å for V", "note": "The lattice lengths are the unstrained crystal's, and the bare levels the strained film's.", "bare_work_function_eV": 5.07}, "fit": "5 cells of VNi₃(112) on 4 of KN₃(101), with [20-1] along [13-1], in 111.3 Å² and 248 atoms; the film is strained by +2.8% and +1.7% in the plane and −1.2% along its normal", "values": {"electron_barrier_eV": 3.1, "hole_barrier_eV": 2.42, "work_of_separation_J_per_m2": 1.05, "shortest_distance_across_A": 1.76, "interface_dipole_eV": 1.16}, "standard_errors": {}, "definitions": {"electron_barrier_eV": "The substrate's conduction edge less the Fermi level.", "hole_barrier_eV": "The Fermi level less the substrate's valence edge.", "work_of_separation_J_per_m2": "The energy to part the interface into two relaxed slabs, with the film still strained.", "shortest_distance_across_A": "The shortest distance between an atom of the substrate and one of the film.", "interface_dipole_eV": "How far joining raises the film's levels against the substrate's, from where a common vacuum level puts them."}, "search": ["the learned potential PET-MAD, with D3's dispersion, relaxed 32 placings, and has a work of separation of 1.01 J/m² for this one", "KN₃(101) is made neutral by a partly filled outer plane, and ends, before relaxing and in 2 cells of its face, in N, N at 0.6 Å, N at 1.3 Å, K₂ at 1.8 Å", "VNi₃ ends, before relaxing and in one cell of its face, in VNi₃, VNi₃ at 2.0 Å"], "other_endings": [], "bonding": "shortest distance across 1.76 Å (V–N, the film's atom first); contacts within 1.17 times their covalent radii and 0.7 Å of both atoms' shortest: V–N 1.8 per nm² at 1.76–1.97 Å, Ni–N 2.7 per nm² at 1.77–1.83 Å, Ni–K 5.4 per nm² at 3.29–3.65 Å", "structure": {"cell_A": [[-8.838, -5.058, 0.0], [4.335, -10.116, 0.0], [0.0, 0.0, 44.8]], "symbols": "N N N K K N N N N N N K K N N N N N N K K N N N N N N K K N N N N N N K K N N N N N N K K N N N N N N K K N N N N N N K K N N N N N N K K N N N N N N K K N N N N N N K K N N N N N N K K N N N N N N K K N N N N N N K K N N N N N N K K N N N N N N K K N N N V Ni Ni Ni V Ni Ni Ni V Ni Ni Ni V Ni Ni Ni V Ni Ni Ni V Ni Ni Ni V Ni Ni Ni V Ni Ni Ni V Ni Ni Ni V Ni Ni Ni V Ni Ni Ni V Ni Ni Ni V Ni Ni Ni V Ni Ni Ni V Ni Ni Ni V Ni Ni Ni V Ni Ni Ni V Ni Ni Ni V Ni Ni Ni V Ni Ni Ni V Ni Ni Ni V Ni Ni Ni V Ni Ni Ni V Ni Ni Ni V Ni Ni Ni V Ni Ni Ni V Ni Ni Ni V Ni Ni Ni V Ni Ni Ni V Ni Ni Ni", "substrate_atoms": 128, "positions_from_the_learned_potential_A": [[-0.34, -2.53, 7.01], [-1.35, -2.78, 7.54], [-2.38, -3.03, 8.07], [-7.75, -5.87, 8.49], [-2.08, -5.83, 8.46], [0.67, -5.08, 9.2], [-4.97, -5.17, 9.05], [0.7, -4.04, 9.74], [-4.95, -4.14, 9.61], [0.74, -3.0, 10.28], [-4.95, -3.11, 10.17], [-5.45, -7.21, 10.94], [-2.11, -2.3, 10.8], [-7.34, -5.01, 11.27], [-1.76, -5.13, 11.33], [-8.22, -5.45, 11.93], [-2.67, -5.51, 11.96], [-0.25, -0.82, 12.58], [-3.58, -5.89, 12.6], [-5.42, -3.68, 13.12], [0.08, -3.68, 13.12], [-6.0, -7.93, 13.63], [-2.67, -2.87, 13.63], [-6.0, -6.93, 14.26], [-2.67, -1.87, 14.26], [-6.0, -5.93, 14.88], [-0.5, -5.93, 14.88], [-3.25, -5.11, 15.4], [-8.75, -5.11, 15.4], [-2.92, -7.96, 15.91], [0.42, -2.9, 15.91], [-3.84, -8.36, 16.53], [-0.5, -3.3, 16.53], [-4.76, -8.75, 17.16], [-1.42, -3.69, 17.16], [-1.08, -6.54, 17.67], [-6.59, -6.54, 17.67], [-3.84, -5.73, 18.18], [-0.5, -0.67, 18.18], [-3.84, -4.73, 18.81], [1.67, -4.73, 18.81], [-3.84, -3.73, 19.44], [-7.17, -8.78, 19.44], [-1.08, -2.94, 19.98], [-4.43, -7.97, 19.99], [-0.74, -5.79, 20.49], [-6.29, -5.77, 20.52], [-1.66, -6.18, 21.13], [-7.14, -6.22, 21.2], [-2.57, -6.57, 21.75], [-8.0, -6.66, 21.87], [1.16, -4.45, 22.14], [-4.41, -4.38, 22.27], [-1.64, -3.57, 22.89], [-5.04, -8.64, 22.88], [-1.64, -2.53, 23.43], [-5.03, -7.58, 23.4], [-1.63, -1.48, 23.96], [-5.03, -6.53, 23.93], [-7.72, -5.95, 24.69], [-1.97, -5.79, 24.6], [-3.14, -4.71, 26.88], [-5.21, -3.55, 25.25], [-5.75, -4.05, 26.1], [1.83, -7.59, 7.01], [0.82, -7.83, 7.54], [-0.21, -8.09, 8.07], [-5.58, -10.93, 8.49], [0.09, -10.89, 8.46], [2.84, -10.14, 9.2], [-2.8, -10.23, 9.05], [2.87, -9.1, 9.74], [-2.79, -9.2, 9.61], [2.91, -8.06, 10.28], [-2.78, -8.17, 10.17], [-3.28, -12.27, 10.94], [0.05, -7.36, 10.8], [-5.18, -10.07, 11.27], [0.41, -10.19, 11.33], [-6.05, -10.51, 11.93], [-0.5, -10.57, 11.96], [1.92, -5.88, 12.58], [-1.42, -10.95, 12.6], [-3.25, -8.74, 13.12], [2.25, -8.74, 13.12], [-3.84, -12.99, 13.63], [-0.5, -7.93, 13.63], [-3.84, -11.99, 14.26], [-0.5, -6.93, 14.26], [-3.84, -10.98, 14.88], [1.67, -10.98, 14.88], [-1.08, -10.17, 15.4], [-6.59, -10.17, 15.4], [-0.75, -13.02, 15.91], [2.59, -7.96, 15.91], [-1.67, -13.41, 16.53], [1.67, -8.36, 16.53], [-2.59, -13.81, 17.16], [0.75, -8.75, 17.16], [1.08, -11.6, 17.67], [-4.42, -11.6, 17.67], [-1.67, -10.79, 18.18], [1.67, -5.73, 18.18], [-1.67, -9.79, 18.81], [3.84, -9.79, 18.81], [-1.67, -8.78, 19.44], [-5.0, -13.84, 19.44], [1.1, -7.99, 19.97], [-2.24, -13.05, 19.97], [1.41, -10.86, 20.49], [-4.07, -10.84, 20.47], [0.54, -11.28, 21.15], [-4.94, -11.27, 21.14], [-0.34, -11.68, 21.82], [-5.81, -11.69, 21.81], [3.3, -9.5, 22.16], [-2.19, -9.48, 22.09], [0.66, -8.62, 22.81], [-2.96, -13.71, 22.95], [0.67, -7.58, 23.36], [-2.92, -12.63, 23.42], [0.66, -6.55, 23.92], [-2.88, -11.57, 23.91], [-5.49, -10.84, 24.73], [0.02, -10.84, 24.63], [-1.75, -8.62, 24.63], [-2.71, -8.72, 25.26], [-3.7, -8.8, 25.91], [-6.65, -6.09, 37.69], [-2.31, -13.67, 37.79], [-4.47, -4.8, 37.77], [-4.49, -7.37, 37.77], [-5.23, -3.55, 35.86], [-5.22, -6.08, 35.82], [-7.43, -7.33, 35.79], [-7.42, -4.83, 35.79], [-8.19, -6.07, 33.79], [-3.85, -13.66, 33.81], [-5.98, -4.81, 33.82], [-6.0, -7.34, 33.82], [-2.43, -13.65, 31.84], [-6.77, -6.06, 31.83], [-4.6, -7.33, 31.82], [-4.58, -4.81, 31.81], [-5.33, -6.05, 29.77], [-5.34, -3.57, 29.79], [-7.52, -4.78, 29.82], [-7.56, -7.33, 29.88], [-4.06, -13.6, 27.97], [-8.32, -6.06, 27.88], [-6.13, -7.3, 27.89], [-6.18, -4.74, 27.69], [2.15, -6.09, 37.69], [-6.68, -8.61, 37.79], [-4.5, -9.86, 37.77], [-4.52, -12.43, 37.77], [-5.26, -8.61, 35.86], [-5.25, -11.14, 35.82], [1.37, -7.33, 35.79], [1.39, -4.83, 35.79], [0.61, -6.07, 33.79], [0.62, -3.54, 33.81], [-6.01, -9.86, 33.82], [2.8, -7.34, 33.82], [-6.81, -8.59, 31.87], [2.03, -6.06, 31.84], [-4.62, -12.39, 31.83], [-4.61, -9.86, 31.83], [-5.36, -11.1, 29.8], [-5.38, -8.58, 29.84], [1.25, -4.78, 29.88], [1.25, -7.33, 29.88], [0.53, -3.5, 27.97], [0.51, -6.05, 27.85], [2.68, -7.29, 27.88], [-6.16, -9.86, 27.91], [2.12, -11.14, 37.69], [2.12, -8.61, 37.79], [-4.54, -14.92, 37.77], [-0.05, -2.31, 37.77], [3.55, -8.61, 35.86], [-0.78, -1.02, 35.82], [-3.0, -2.28, 35.79], [1.35, -9.88, 35.79], [0.58, -11.13, 33.79], [0.59, -8.6, 33.81], [2.79, -9.86, 33.82], [-1.56, -2.28, 33.82], [1.99, -8.6, 31.88], [1.99, -11.12, 31.84], [-0.16, -2.27, 31.83], [4.2, -9.86, 31.82], [-0.9, -1.0, 29.79], [3.43, -8.59, 29.84], [1.24, -9.83, 29.87], [-3.1, -2.27, 29.86], [0.48, -8.55, 27.98], [0.48, -11.05, 27.87], [-1.65, -2.18, 27.88], [2.68, -9.83, 27.86], [-2.25, -6.09, 37.69], [-2.25, -3.56, 37.79], [-0.07, -4.8, 37.77], [-0.09, -7.37, 37.77], [-0.82, -3.55, 35.86], [-0.82, -6.08, 35.82], [-3.03, -7.33, 35.79], [-3.01, -4.83, 35.79], [-3.79, -6.07, 33.79], [-3.78, -3.54, 33.81], [-1.58, -4.81, 33.82], [-1.6, -7.34, 33.82], [-2.37, -3.54, 31.85], [-2.38, -6.07, 31.82], [-0.19, -7.33, 31.84], [-0.18, -4.81, 31.83], [-0.93, -6.07, 29.79], [-0.93, -3.53, 29.82], [-3.12, -4.77, 29.85], [-3.18, -7.34, 29.83], [-3.87, -3.42, 27.83], [-3.89, -6.1, 27.81], [-1.63, -7.31, 27.93], [-1.58, -4.75, 27.83], [-2.28, -11.14, 37.69], [-2.28, -8.61, 37.79], [-0.1, -9.86, 37.77], [-0.12, -12.43, 37.77], [-0.86, -8.61, 35.86], [-0.85, -11.14, 35.82], [-3.06, -12.39, 35.79], [-3.05, -9.88, 35.79], [-3.82, -11.13, 33.79], [-3.81, -8.6, 33.81], [-1.61, -9.86, 33.82], [-1.63, -12.4, 33.82], [-2.41, -8.59, 31.85], [-2.41, -11.12, 31.83], [-0.22, -12.39, 31.81], [-0.21, -9.87, 31.83], [-0.96, -11.12, 29.79], [-0.97, -8.59, 29.86], [-3.19, -9.83, 29.84], [-3.19, -12.4, 29.86], [-4.02, -8.59, 27.83], [-3.98, -11.14, 27.87], [-1.76, -12.27, 27.9], [-1.69, -9.86, 27.93]], "relaxed_positions_A": [[-0.34, -2.53, 7.01], [-1.35, -2.78, 7.54], [-2.38, -3.03, 8.07], [-7.75, -5.87, 8.49], [-2.08, -5.83, 8.46], [0.67, -5.08, 9.2], [-4.97, -5.17, 9.05], [0.7, -4.04, 9.74], [-4.95, -4.14, 9.61], [0.74, -3.0, 10.28], [-4.95, -3.11, 10.17], [-5.45, -7.21, 10.94], [-2.11, -2.3, 10.8], [-7.34, -5.01, 11.27], [-1.76, -5.13, 11.33], [-8.22, -5.45, 11.93], [-2.67, -5.51, 11.96], [-0.25, -0.82, 12.58], [-3.58, -5.89, 12.6], [-5.42, -3.68, 13.12], [0.08, -3.68, 13.12], [-6.0, -7.93, 13.63], [-2.67, -2.87, 13.63], [-6.0, -6.93, 14.26], [-2.67, -1.87, 14.26], [-6.0, -5.93, 14.88], [-0.5, -5.93, 14.88], [-3.25, -5.11, 15.4], [-8.75, -5.11, 15.4], [-2.92, -7.96, 15.91], [0.42, -2.9, 15.91], [-3.84, -8.36, 16.53], [-0.5, -3.3, 16.53], [-4.76, -8.75, 17.16], [-1.42, -3.69, 17.16], [-1.08, -6.54, 17.67], [-6.59, -6.54, 17.67], [-3.84, -5.73, 18.18], [-0.5, -0.67, 18.18], [-3.84, -4.73, 18.81], [1.67, -4.73, 18.81], [-3.84, -3.73, 19.44], [-7.17, -8.78, 19.44], [-1.09, -2.94, 19.98], [-4.43, -7.98, 19.99], [-0.76, -5.78, 20.46], [-6.28, -5.78, 20.49], [-1.67, -6.17, 21.09], [-7.15, -6.22, 21.15], [-2.58, -6.57, 21.72], [-8.03, -6.66, 21.81], [1.12, -4.44, 22.14], [-4.46, -4.39, 22.29], [-1.69, -3.57, 22.84], [-5.05, -8.67, 22.82], [-1.68, -2.51, 23.36], [-5.03, -7.62, 23.35], [-1.67, -1.45, 23.87], [-5.01, -6.58, 23.89], [-7.72, -6.0, 24.65], [-2.0, -5.78, 24.64], [-3.15, -4.67, 26.92], [-5.51, -3.79, 25.07], [-5.88, -4.14, 26.07], [1.83, -7.59, 7.01], [0.82, -7.83, 7.54], [-0.21, -8.09, 8.07], [-5.58, -10.93, 8.49], [0.09, -10.89, 8.46], [2.84, -10.14, 9.2], [-2.8, -10.23, 9.05], [2.87, -9.1, 9.74], [-2.79, -9.2, 9.61], [2.91, -8.06, 10.28], [-2.78, -8.17, 10.17], [-3.28, -12.27, 10.94], [0.05, -7.36, 10.8], [-5.18, -10.07, 11.27], [0.41, -10.19, 11.33], [-6.05, -10.51, 11.93], [-0.5, -10.57, 11.96], [1.92, -5.88, 12.58], [-1.42, -10.95, 12.6], [-3.25, -8.74, 13.12], [2.25, -8.74, 13.12], [-3.84, -12.99, 13.63], [-0.5, -7.93, 13.63], [-3.84, -11.99, 14.26], [-0.5, -6.93, 14.26], [-3.84, -10.98, 14.88], [1.67, -10.98, 14.88], [-1.08, -10.17, 15.4], [-6.59, -10.17, 15.4], [-0.75, -13.02, 15.91], [2.59, -7.96, 15.91], [-1.67, -13.41, 16.53], [1.67, -8.36, 16.53], [-2.59, -13.81, 17.16], [0.75, -8.75, 17.16], [1.08, -11.6, 17.67], [-4.42, -11.6, 17.67], [-1.67, -10.79, 18.18], [1.67, -5.73, 18.18], [-1.67, -9.79, 18.81], [3.84, -9.79, 18.81], [-1.67, -8.78, 19.44], [-5.0, -13.84, 19.44], [1.09, -7.98, 19.96], [-2.26, -13.05, 19.98], [1.4, -10.86, 20.45], [-4.08, -10.84, 20.44], [0.52, -11.28, 21.11], [-4.97, -11.26, 21.1], [-0.36, -11.69, 21.78], [-5.84, -11.67, 21.75], [3.25, -9.48, 22.14], [-2.19, -9.48, 22.08], [0.61, -8.62, 22.73], [-3.03, -13.67, 22.77], [0.61, -7.58, 23.29], [-2.97, -12.62, 23.3], [0.61, -6.55, 23.85], [-2.89, -11.58, 23.84], [-5.5, -10.87, 24.74], [-0.02, -10.9, 24.63], [-1.77, -8.61, 24.59], [-2.72, -8.73, 25.25], [-3.69, -8.85, 25.92], [-6.65, -6.06, 37.73], [-2.32, -13.64, 37.83], [-4.47, -4.77, 37.81], [-4.49, -7.34, 37.81], [-5.23, -3.52, 35.9], [-5.22, -6.05, 35.86], [-7.43, -7.31, 35.83], [-7.42, -4.8, 35.83], [-8.19, -6.04, 33.83], [-3.85, -13.63, 33.85], [-5.98, -4.78, 33.86], [-6.0, -7.31, 33.86], [-2.42, -13.62, 31.87], [-6.76, -6.03, 31.86], [-4.58, -7.3, 31.85], [-4.57, -4.78, 31.85], [-5.31, -6.03, 29.81], [-5.32, -3.53, 29.82], [-7.5, -4.77, 29.84], [-7.55, -7.3, 29.9], [-4.03, -13.58, 28.0], [-8.31, -6.04, 27.89], [-6.1, -7.27, 27.92], [-6.17, -4.7, 27.73], [2.15, -6.06, 37.73], [-6.68, -8.59, 37.83], [-4.5, -9.83, 37.81], [-4.52, -12.4, 37.81], [-5.26, -8.58, 35.9], [-5.26, -11.11, 35.86], [1.37, -7.31, 35.83], [1.39, -4.8, 35.83], [0.61, -6.04, 33.83], [0.62, -3.51, 33.85], [-6.02, -9.84, 33.86], [2.8, -7.31, 33.86], [-6.79, -8.57, 31.89], [2.04, -6.03, 31.88], [-4.61, -12.35, 31.86], [-4.6, -9.83, 31.86], [-5.32, -11.09, 29.83], [-5.37, -8.56, 29.88], [1.27, -4.77, 29.9], [1.26, -7.29, 29.9], [0.55, -3.49, 28.0], [0.53, -6.02, 27.86], [2.72, -7.25, 27.91], [-6.12, -9.85, 27.94], [2.12, -11.12, 37.73], [2.12, -8.59, 37.83], [-4.54, -14.89, 37.81], [-0.06, -2.29, 37.81], [3.54, -8.58, 35.9], [-0.79, -0.99, 35.86], [-3.0, -2.25, 35.83], [1.35, -9.86, 35.83], [0.58, -11.1, 33.83], [0.59, -8.57, 33.85], [2.79, -9.84, 33.86], [-1.57, -2.26, 33.86], [2.01, -8.57, 31.91], [2.01, -11.09, 31.88], [-0.15, -2.24, 31.87], [4.21, -9.83, 31.86], [-0.87, -0.97, 29.81], [3.46, -8.56, 29.86], [1.26, -9.82, 29.9], [-3.08, -2.24, 29.89], [0.52, -8.52, 28.02], [0.49, -11.02, 27.88], [-1.61, -2.16, 27.92], [2.72, -9.82, 27.89], [-2.25, -6.06, 37.73], [-2.25, -3.53, 37.83], [-0.07, -4.77, 37.81], [-0.09, -7.34, 37.81], [-0.83, -3.52, 35.9], [-0.82, -6.05, 35.86], [-3.03, -7.31, 35.83], [-3.02, -4.8, 35.83], [-3.79, -6.04, 33.83], [-3.78, -3.51, 33.85], [-1.58, -4.78, 33.86], [-1.6, -7.31, 33.86], [-2.36, -3.52, 31.89], [-2.37, -6.05, 31.86], [-0.18, -7.29, 31.87], [-0.17, -4.78, 31.86], [-0.9, -6.04, 29.81], [-0.92, -3.5, 29.85], [-3.1, -4.75, 29.89], [-3.16, -7.32, 29.85], [-3.84, -3.37, 27.89], [-3.9, -6.07, 27.83], [-1.61, -7.28, 27.94], [-1.57, -4.75, 27.84], [-2.28, -11.12, 37.73], [-2.28, -8.59, 37.83], [-0.1, -9.83, 37.81], [-0.12, -12.4, 37.81], [-0.86, -8.58, 35.9], [-0.85, -11.11, 35.86], [-3.06, -12.36, 35.83], [-3.05, -9.86, 35.83], [-3.82, -11.1, 33.83], [-3.82, -8.57, 33.85], [-1.61, -9.84, 33.86], [-1.63, -12.37, 33.86], [-2.4, -8.57, 31.88], [-2.4, -11.09, 31.86], [-0.22, -12.37, 31.85], [-0.2, -9.84, 31.87], [-0.92, -11.09, 29.81], [-0.95, -8.56, 29.89], [-3.18, -9.81, 29.85], [-3.17, -12.37, 29.89], [-4.0, -8.55, 27.84], [-3.96, -11.11, 27.88], [-1.7, -12.24, 27.93], [-1.66, -9.84, 27.95]], "largest_force_eV_per_A": 0.033}, "notes_on_the_results": {"warnings": ["KN₃'s bare levels, and so the dipole, are those of its partly filled plane, and may be far from a real surface's. So may the line-up, where the crystals hardly bond.", "The joined cell has rearranged, moving an atom of N in KN₃ by 2.4 Å, and another search could end elsewhere.", "The crystals have begun to react or mix, and the values include that. These atoms have lost at least half of their shortest bonds to their own crystal, and are bonded to the other: 1 N of KN₃ (from N to V)."]}, "run_times": ["structure search with the learned potential PET-MAD and D3 (248 atoms): 921 s on 16 vCPUs (AMD EPYC).", "r²SCAN+rVV10 potentials and edges of a bulk crystal in our DFT code (8 atoms): 4 s on 16 vCPUs (AMD EPYC).", "HSE06 band edges of a bulk crystal in our DFT code (8 atoms): 11 s on 16 vCPUs (AMD EPYC).", "r²SCAN+rVV10 relaxation of a slab in our DFT code, 3 runs (120 to 248 atoms): 217 to 1,876 s each on 16 vCPUs (Intel Xeon).", "r²SCAN+rVV10 single point of a slab in our DFT code (248 atoms): 529 s on 60 vCPUs (Intel Xeon).", "r²SCAN+rVV10 single point of a slab in our DFT code, 2 runs (120 to 128 atoms): 128 to 562 s each on 16 vCPUs (Intel Xeon)."]}